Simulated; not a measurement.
{"series": "Guests on As's site in InAl3As4 (P-43m)", "what_changes": "the guest", "about": "These values are gathered from the members' own records, and the series may have further members that aren't given here. A pair of members is compared in the methods that have both. The methods disagree on it if two put it in opposite orders, each by more than any stated margin, and it's otherwise too close to tell if one is within that margin. Signs are counted likewise. A percentage is null where the mean size is within the margin. Agreement between methods doesn't show that they're right.", "quantities": [{"quantity": "the donor level, at which it stops being positive, in eV below the conduction-band bottom", "methods_and_checks": ["Each member is one guest atom in a supercell at one k-point, corrected for the cell's size, and usually by a larger cell in r²SCAN, which in narrow gaps has four. With VASP its structures were searched for in PBEsol and relaxed in r²SCAN, with rVV10 where that is named. The hybrids HSE06 and DD-RSH-CAM, in our DFT code, start mainly from those and from each other's, and r²SCAN's levels are set against HSE06's band edges, so the three aren't independent. Spin–orbit coupling is left out. Where an element has several sites, members may be on different ones. A value that isn't settled is left out, and the members' own records have further doubts. On 104 measured levels r²SCAN was 14% of the gap off on average, which passed our mark. It missed on 3d metals on a site and in Ge. On 105 measured levels HSE06 was 13% of the gap off on average, which passed our mark. It missed on 3d metals on a site, on interstitials and in Ge. On 98 measured levels DD-RSH-CAM was 16% of the gap off on average, which passed our mark. It missed on 3d metals on a site, on interstitials, in Ge, on single acceptors, on interstitial hydrogen and on 3d metals. The tests of the method as it's run here weren't blind: the calculation, and our rules for which values count, were refined after results on those cases had been seen, though nothing was fitted to them. In earlier blind tests against measurement, all three passed our mark on hydrogen and missed it on single donors, and r²SCAN passed it on 3d metals and missed it on single acceptors. A level in the gap is never negative, so the tally of signs says nothing here."], "members": [{"member": "H", "note": "It is (+2/0) in each method.", "r²SCAN": 1.45, "HSE06": 1.43, "DD-RSH-CAM": 1.51}, {"member": "B", "note": "None was found in each method."}, {"member": "C", "note": "None was found in each method."}, {"member": "N", "note": "None is counted, though there may be one, in r²SCAN and HSE06. It isn't settled in DD-RSH-CAM."}, {"member": "O", "note": "It is (+1/−1) in each method.", "r²SCAN": 1.11, "HSE06": 1.09, "DD-RSH-CAM": 1.17}, {"member": "F", "note": "It is (+2/0) in each method.", "r²SCAN": 1.54, "HSE06": 1.51, "DD-RSH-CAM": 1.6}, {"member": "Si", "note": "None is counted, though there may be one, in each method. It has no larger supercell."}, {"member": "P", "note": "None was found in each method."}, {"member": "S", "note": "It is (+1/−1) in each method.", "r²SCAN": 0.07, "HSE06": 0.07, "DD-RSH-CAM": 0.12}, {"member": "Cl", "note": "It is (+2/0) in each method.", "r²SCAN": 0.93, "HSE06": 0.92, "DD-RSH-CAM": 0.99}, {"member": "Ge", "note": "None was found in r²SCAN.", "HSE06": 2.14, "DD-RSH-CAM": 2.17}, {"member": "Se", "note": "A hydrogen-like model gives it in each method.", "r²SCAN": 0.05, "HSE06": 0.06, "DD-RSH-CAM": 0.06}, {"member": "Br", "note": "It is (+2/0) in each method.", "r²SCAN": 0.66, "HSE06": 0.66, "DD-RSH-CAM": 0.72}, {"member": "Sn", "note": "It isn't settled in r²SCAN.", "HSE06": 1.88, "DD-RSH-CAM": 1.9}, {"member": "Te", "note": "It is (+1/−1) in DD-RSH-CAM. A hydrogen-like model gives it in r²SCAN and HSE06.", "r²SCAN": 0.05, "HSE06": 0.06, "DD-RSH-CAM": 0.06}, {"member": "I", "note": "It is (+2/0) in HSE06 and DD-RSH-CAM.", "r²SCAN": 0.46, "HSE06": 0.47, "DD-RSH-CAM": 0.52}, {"member": "Bi", "note": "None was found in HSE06 and DD-RSH-CAM. It has no larger supercell.", "r²SCAN": 2.12}], "agreement": {"margin": 0.05, "all methods": {"on_each_member's_sign": {"agree": 9, "disagree": 0, "too_close_to_tell": 2}, "on_each_pair's_order": {"agree": 52, "disagree": 0, "too_close_to_tell": 3}}, "DD-RSH-CAM against HSE06": {"on_each_member's_sign": {"agree": 11, "disagree": 0}, "on_each_pair's_order": {"agree": 52, "disagree": 0, "too_close_to_tell": 3}, "mean_difference": 0.0482, "mean_absolute_difference_as_percent_of_the_mean_size": 5.2, "mean_absolute_difference_in_changes_between_members_as_percent_of_their_mean_size": 4.3}, "r²SCAN against HSE06": {"on_each_member's_sign": {"agree": 7, "disagree": 0, "too_close_to_tell": 2}, "on_each_pair's_order": {"agree": 33, "disagree": 0, "too_close_to_tell": 3}, "mean_difference": 0.00556, "mean_absolute_difference_as_percent_of_the_mean_size": 1.8, "mean_absolute_difference_in_changes_between_members_as_percent_of_their_mean_size": 2.6}}}, {"quantity": "the acceptor level, at which it turns negative, in eV above the valence-band top", "methods_and_checks": ["Each member is one guest atom in a supercell at one k-point, corrected for the cell's size, and usually by a larger cell in r²SCAN, which in narrow gaps has four. With VASP its structures were searched for in PBEsol and relaxed in r²SCAN, with rVV10 where that is named. The hybrids HSE06 and DD-RSH-CAM, in our DFT code, start mainly from those and from each other's, and r²SCAN's levels are set against HSE06's band edges, so the three aren't independent. Spin–orbit coupling is left out. Where an element has several sites, members may be on different ones. A value that isn't settled is left out, and the members' own records have further doubts. On 104 measured levels r²SCAN was 14% of the gap off on average, which passed our mark. It missed on 3d metals on a site and in Ge. On 105 measured levels HSE06 was 13% of the gap off on average, which passed our mark. It missed on 3d metals on a site, on interstitials and in Ge. On 98 measured levels DD-RSH-CAM was 16% of the gap off on average, which passed our mark. It missed on 3d metals on a site, on interstitials, in Ge, on single acceptors, on interstitial hydrogen and on 3d metals. The tests of the method as it's run here weren't blind: the calculation, and our rules for which values count, were refined after results on those cases had been seen, though nothing was fitted to them. In earlier blind tests against measurement, all three passed our mark on hydrogen and missed it on single donors, and r²SCAN passed it on 3d metals and missed it on single acceptors. A level in the gap is never negative, so the tally of signs says nothing here."], "members": [{"member": "H", "r²SCAN": 1.52, "HSE06": 1.56, "DD-RSH-CAM": 1.6}, {"member": "B", "note": "It is probably shallower than is given in r²SCAN.", "r²SCAN": 0.23, "HSE06": 0.44, "DD-RSH-CAM": 0.49}, {"member": "C", "note": "A hydrogen-like model gives it in each method.", "r²SCAN": 0.09, "HSE06": 0.09, "DD-RSH-CAM": 0.09}, {"member": "N", "note": "It is (0/−2) in r²SCAN and HSE06. It isn't settled in DD-RSH-CAM.", "r²SCAN": 2.1, "HSE06": 2.12}, {"member": "O", "note": "It is (+1/−1) in each method.", "r²SCAN": 1.04, "HSE06": 1.06, "DD-RSH-CAM": 1.08}, {"member": "F", "note": "It is (0/−2) in HSE06 and DD-RSH-CAM.", "r²SCAN": 1.99, "HSE06": 1.97, "DD-RSH-CAM": 2.01}, {"member": "Si", "note": "It isn't settled in r²SCAN. It has no larger supercell.", "HSE06": 0.31, "DD-RSH-CAM": 0.4}, {"member": "P", "note": "None was found in each method."}, {"member": "S", "note": "It is (+1/−1) in each method.", "r²SCAN": 2.08, "HSE06": 2.08, "DD-RSH-CAM": 2.14}, {"member": "Cl", "note": "None was found in each method."}, {"member": "Ge", "r²SCAN": 0.49, "HSE06": 0.43, "DD-RSH-CAM": 0.52}, {"member": "Se", "note": "None was found in each method."}, {"member": "Br", "note": "None was found in each method."}, {"member": "Sn", "note": "It rests on a trapped carrier's orbital in r²SCAN.", "r²SCAN": 0.77, "HSE06": 0.71, "DD-RSH-CAM": 0.8}, {"member": "Te", "note": "It is (+1/−1) in DD-RSH-CAM. None was found in r²SCAN and HSE06.", "DD-RSH-CAM": 2.2}, {"member": "I", "note": "None is counted, though there may be one, in each method."}, {"member": "Bi", "note": "None was found in each method. It has no larger supercell."}], "agreement": {"margin": 0.05, "all methods": {"on_each_member's_sign": {"agree": 10, "disagree": 0}, "on_each_pair's_order": {"agree": 42, "disagree": 0, "too_close_to_tell": 2}}, "DD-RSH-CAM against HSE06": {"on_each_member's_sign": {"agree": 9, "disagree": 0}, "on_each_pair's_order": {"agree": 35, "disagree": 0, "too_close_to_tell": 1}, "mean_difference": 0.0533, "mean_absolute_difference_as_percent_of_the_mean_size": 5.5, "mean_absolute_difference_in_changes_between_members_as_percent_of_their_mean_size": 4.4}, "r²SCAN against HSE06": {"on_each_member's_sign": {"agree": 9, "disagree": 0}, "on_each_pair's_order": {"agree": 34, "disagree": 0, "too_close_to_tell": 2}, "mean_difference": -0.0167, "mean_absolute_difference_as_percent_of_the_mean_size": 4.1, "mean_absolute_difference_in_changes_between_members_as_percent_of_their_mean_size": 8.7}}}, {"quantity": "formation energy from the elements at 0 K, with the Fermi level in mid-gap, in eV", "methods_and_checks": ["The guest comes from its element at 0 K, and any atom that it replaces returns to its own, so no compound limits their chemical potentials. The Fermi level is in the middle of HSE06's gap, and each method has its own lowest charge there. The elements have r²SCAN's structures and magnetic orders in each method, but for weak moments and moves worth under 0.05 eV, and any change that r²SCAN found in a larger supercell is added in each. Unless it's noted otherwise, the r²SCAN and rev-vdW-DF2 values are VASP's, shifted by our DFT code's difference from it on single points in r²SCAN. The HSE06 value comes from the same code and supercells as its levels, with no dispersion forces. The rev-vdW-DF2 value comes from single points in VASP on r²SCAN's structures and spins, at each charge within 0.5 eV of the lowest in r²SCAN. HSE06's and rev-vdW-DF2's formation energies haven't been checked against measurements."], "members": [{"member": "H", "r²SCAN": 3.27, "HSE06": 3.28, "rev-vdW-DF2": 2.68}, {"member": "B", "r²SCAN": 2.97, "HSE06": 3.03, "rev-vdW-DF2": 2.45}, {"member": "C", "r²SCAN": 2.13, "HSE06": 2.26, "rev-vdW-DF2": 1.68}, {"member": "N", "r²SCAN": 0.5, "HSE06": 0.75, "rev-vdW-DF2": 0.0}, {"member": "O", "r²SCAN": -1.35, "HSE06": -1.11, "rev-vdW-DF2": -1.87}, {"member": "F", "r²SCAN": -1.59, "HSE06": -1.43, "rev-vdW-DF2": -1.95}, {"member": "Si", "note": "It has no larger supercell.", "r²SCAN": 1.74, "HSE06": 1.72, "rev-vdW-DF2": 1.48}, {"member": "P", "r²SCAN": -0.13, "HSE06": -0.13, "rev-vdW-DF2": -0.19}, {"member": "S", "r²SCAN": -0.41, "HSE06": -0.37, "rev-vdW-DF2": -0.5}, {"member": "Cl", "r²SCAN": 0.94, "HSE06": 1.08, "rev-vdW-DF2": 0.77}, {"member": "Ge", "r²SCAN": 1.48, "HSE06": 1.49, "rev-vdW-DF2": 1.27}, {"member": "Se", "r²SCAN": -0.27, "HSE06": -0.28, "rev-vdW-DF2": -0.23}, {"member": "Br", "r²SCAN": 1.35, "HSE06": 1.33, "rev-vdW-DF2": 1.29}, {"member": "Sn", "r²SCAN": 2.22, "HSE06": 2.19, "rev-vdW-DF2": 1.99}, {"member": "Te", "r²SCAN": 0.45, "HSE06": 0.38, "rev-vdW-DF2": 0.54}, {"member": "I", "r²SCAN": 1.92, "HSE06": 1.86, "rev-vdW-DF2": 1.83}, {"member": "Bi", "note": "It has no larger supercell.", "r²SCAN": 1.5, "HSE06": 1.42, "rev-vdW-DF2": 1.48}], "agreement": {"margin": 0.1, "all methods": {"on_each_member's_sign": {"agree": 16, "disagree": 0, "too_close_to_tell": 1}, "on_each_pair's_order": {"agree": 126, "disagree": 2, "too_close_to_tell": 8}}, "HSE06 against r²SCAN": {"on_each_member's_sign": {"agree": 17, "disagree": 0}, "on_each_pair's_order": {"agree": 131, "disagree": 0, "too_close_to_tell": 5}, "mean_difference": 0.0441, "mean_absolute_difference_as_percent_of_the_mean_size": 5.5, "mean_absolute_difference_in_changes_between_members_as_percent_of_their_mean_size": 7.1}, "rev-vdW-DF2 against r²SCAN": {"on_each_member's_sign": {"agree": 16, "disagree": 0, "too_close_to_tell": 1}, "on_each_pair's_order": {"agree": 128, "disagree": 1, "too_close_to_tell": 7}, "mean_difference": -0.235, "mean_absolute_difference_as_percent_of_the_mean_size": 17.6, "mean_absolute_difference_in_changes_between_members_as_percent_of_their_mean_size": 15.5}}}, {"quantity": "its charge with the Fermi level in mid-gap", "methods_and_checks": ["Each member is one guest atom in a supercell at one k-point, corrected for the cell's size, and usually by a larger cell in r²SCAN, which in narrow gaps has four. With VASP its structures were searched for in PBEsol and relaxed in r²SCAN, with rVV10 where that is named. The hybrids HSE06 and DD-RSH-CAM, in our DFT code, start mainly from those and from each other's, and r²SCAN's levels are set against HSE06's band edges, so the three aren't independent. Spin–orbit coupling is left out. Where an element has several sites, members may be on different ones. A value that isn't settled is left out, and the members' own records have further doubts. On 104 measured levels r²SCAN was 14% of the gap off on average, which passed our mark. It missed on 3d metals on a site and in Ge. On 105 measured levels HSE06 was 13% of the gap off on average, which passed our mark. It missed on 3d metals on a site, on interstitials and in Ge. On 98 measured levels DD-RSH-CAM was 16% of the gap off on average, which passed our mark. It missed on 3d metals on a site, on interstitials, in Ge, on single acceptors, on interstitial hydrogen and on 3d metals. The tests of the method as it's run here weren't blind: the calculation, and our rules for which values count, were refined after results on those cases had been seen, though nothing was fitted to them. In earlier blind tests against measurement, all three passed our mark on hydrogen and missed it on single donors, and r²SCAN passed it on 3d metals and missed it on single acceptors. In the tallies, a charge of 0 or two equal charges count as too close to tell."], "members": [{"member": "H", "r²SCAN": 0.0, "HSE06": 0.0, "DD-RSH-CAM": 0.0}, {"member": "B", "r²SCAN": -2.0, "HSE06": -2.0, "DD-RSH-CAM": -2.0}, {"member": "C", "r²SCAN": -1.0, "HSE06": -1.0, "DD-RSH-CAM": -1.0}, {"member": "N", "r²SCAN": 0.0, "HSE06": 0.0, "DD-RSH-CAM": 0.0}, {"member": "O", "r²SCAN": -1.0, "HSE06": -1.0, "DD-RSH-CAM": -1.0}, {"member": "F", "r²SCAN": 0.0, "HSE06": 0.0, "DD-RSH-CAM": 0.0}, {"member": "Si", "note": "It has no larger supercell.", "r²SCAN": -1.0, "HSE06": -1.0, "DD-RSH-CAM": -1.0}, {"member": "P", "r²SCAN": 0.0, "HSE06": 0.0, "DD-RSH-CAM": 0.0}, {"member": "S", "r²SCAN": 1.0, "HSE06": 1.0, "DD-RSH-CAM": 1.0}, {"member": "Cl", "r²SCAN": 2.0, "HSE06": 2.0, "DD-RSH-CAM": 2.0}, {"member": "Ge", "r²SCAN": -1.0, "HSE06": -1.0, "DD-RSH-CAM": -1.0}, {"member": "Se", "r²SCAN": 1.0, "HSE06": 1.0, "DD-RSH-CAM": 1.0}, {"member": "Br", "r²SCAN": 2.0, "HSE06": 2.0, "DD-RSH-CAM": 2.0}, {"member": "Sn", "r²SCAN": -1.0, "HSE06": -1.0, "DD-RSH-CAM": -1.0}, {"member": "Te", "r²SCAN": 1.0, "HSE06": 1.0, "DD-RSH-CAM": 1.0}, {"member": "I", "r²SCAN": 2.0, "HSE06": 2.0, "DD-RSH-CAM": 2.0}, {"member": "Bi", "note": "It has no larger supercell.", "r²SCAN": 0.0, "HSE06": 0.0, "DD-RSH-CAM": 0.0}], "agreement": {"all methods": {"on_each_member's_sign": {"agree": 12, "disagree": 0, "too_close_to_tell": 5}, "on_each_pair's_order": {"agree": 110, "disagree": 0, "too_close_to_tell": 26}}, "HSE06 against r²SCAN": {"on_each_member's_sign": {"agree": 12, "disagree": 0, "too_close_to_tell": 5}, "on_each_pair's_order": {"agree": 110, "disagree": 0, "too_close_to_tell": 26}, "mean_difference": 0.0, "mean_absolute_difference_as_percent_of_the_mean_size": 0.0, "mean_absolute_difference_in_changes_between_members_as_percent_of_their_mean_size": 0.0}, "DD-RSH-CAM against r²SCAN": {"on_each_member's_sign": {"agree": 12, "disagree": 0, "too_close_to_tell": 5}, "on_each_pair's_order": {"agree": 110, "disagree": 0, "too_close_to_tell": 26}, "mean_difference": 0.0, "mean_absolute_difference_as_percent_of_the_mean_size": 0.0, "mean_absolute_difference_in_changes_between_members_as_percent_of_their_mean_size": 0.0}}}, {"quantity": "the distance from the guest to its nearest atom at that charge, in Å", "methods_and_checks": ["It is VASP's, in the first supercell, after a search in PBEsol, and wasn't checked against measurement. Each functional relaxes from the last one's structure, and stops once it's predicted to gain under 8 meV more (16 in r²SCAN, after its first step), so distances may be a few hundredths of an Å off its own minimum, or still the last one's."], "members": [{"member": "H", "r²SCAN": 1.87}, {"member": "B", "r²SCAN": 2.09}, {"member": "C", "r²SCAN": 2.01}, {"member": "N", "r²SCAN": 1.98}, {"member": "O", "r²SCAN": 1.76}, {"member": "F", "r²SCAN": 1.89}, {"member": "Si", "note": "It has no larger supercell.", "r²SCAN": 2.41}, {"member": "P", "r²SCAN": 2.4}, {"member": "S", "r²SCAN": 2.45}, {"member": "Cl", "r²SCAN": 2.56}, {"member": "Ge", "r²SCAN": 2.43}, {"member": "Se", "r²SCAN": 2.55}, {"member": "Br", "r²SCAN": 2.73}, {"member": "Sn", "r²SCAN": 2.58}, {"member": "Te", "r²SCAN": 2.69}, {"member": "I", "r²SCAN": 2.85}, {"member": "Bi", "note": "It has no larger supercell.", "r²SCAN": 2.67}]}]}